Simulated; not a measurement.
{"material": "P6₃/mmc Ta₃AlC₂(0001) on R-3m KLaO₂(10-14)", "family": "metals on semiconductors and insulators", "design": {"substrate": "KLaO2", "film": "Ta3AlC2", "fit": 1}, "method": "One abrupt interface between two stoichiometric slabs in vacuum, at 0 K, with the film strained to the substrate. Indices are on the axes of each space group's standard setting. Each crystal was relaxed beforehand in r²SCAN+rVV10 in VASP. The learned potential PET-MAD ranked its faces and endings, and with D3 chose the arrangement, and but for magnetic metals and some other magnets set the film's thinning and inner displacements and each slab's far face, which DFT holds as they are. r²SCAN+rVV10 in our DFT code (PAW, 480 eV, dipole correction) relaxed up to 6 Å on each side of the interface, and the same atoms of each slab alone, for up to three pairs of endings. The values are those of the pair with the highest work of separation less the cost of its two cuts, which is the potential's less what the bare slabs gain in DFT. Band edges are those of the unstrained bulk crystals in HSE06, plus any spin–orbit shift from r²SCAN in VASP, lined up by the atoms' potentials in each slab's middle, and followed to the interface along any field there.", "check_against_measurements": {"summary": "The barriers were compared with published measurements on 249 pairs, whatever face was measured and with a pair's two barriers related by its measured gap, and were 0.45 eV off for electrons and 0.53 for holes (root mean square), with the largest misses on wide gaps. Their differences between two substrates under one metal beat predicting none, though for electrons only narrowly without the gaps of over 5 eV, but those between two metals on one substrate didn't: they were 0.44 eV off against 0.38, though 70% of those measured at 0.2 eV or more had the right sign. The works were compared with those of 62 pairs, mostly from liquid drops on ceramics or glass and then raised by 28% (the median by which the solid metals' calculated surface energies exceed their liquids' measured surface tensions), and were 0.76 J/m² too high on average, most of all on nitrides, SiC and diamond, and their differences were worse than predicting none (1.04 against 0.54 J/m²). The dipole is unchecked. Where two metals' barriers were calculated to differ by 0.65 eV or more, the measured difference was typically a third of that, so a ranking of metals is the calculation's, and may not hold in real contacts. The 25 electron barriers that were calculated at 0.6 eV or less, with 1.5 eV or more for holes, were 0.5 eV too low on average. About a fifth of the library was added after this comparison: most of its magnets, ordered alloys and semimetals, every crystal of over 24 atoms, and those with Pr, Nd or a noble gas. Eleven electron barriers with those metals, seven of them Cr's, were then 0.77 eV off, or 0.43 without Cr on BN, which was 2.2 eV too low. Three more were stopped unfinished.", "properties": {"electron barrier": {"bar": "missed, with an error in a change of substrate of 0.63 eV, against a bar of 0.40 and 1.31 for predicting no change", "least_change_taken_as_resolved": "0.65 eV"}, "hole barrier": {"bar": "missed, with an error in a change of substrate of 0.80 eV, against a bar of 0.40 and 1.71 for predicting no change", "least_change_taken_as_resolved": "0.8 eV"}}, "failed": {"a barrier's change between two metals on one substrate": "an error of 0.44 eV, against a bar of 0.40 and 0.38 for predicting no change", "work of separation": "an error in a change of 1.04 J/m², against a bar of 0.45 and 0.54 for predicting no change"}}, "known_limit": "Against measurements of liquid metals on crystals with a gap, this method's works of separation did worse than predicting no change. They are those of ideal, clean faces, and can be many times the measured ones, above all on diamond, SiC and nitrides. Our DFT code often warns that a k-mesh, which is shifted off Γ, lacks the crystal's symmetry. For 107 bulk crystals with that warning, the HSE06 gaps were within 0.1 eV of VASP's. Its effect on the slabs is untested.", "warnings": ["Nothing tests how far the two crystals would react in time, or whether this interface could be grown. Other faces, endings or oxygen contents can give very different values."], "caution": "Some of these results are doubtful; see the notes after them.", "substrate": {"formula": "KLaO2", "space_group": "R-3m", "lattice_lengths_A": [3.703, 3.703, 18.497], "face": "(10-14)", "cells_in_the_ending": 1, "outer_planes_before_relaxing": "KLaO, O at 0.4 Å, KLaO at 2.8 Å", "on_the_relaxed_bare_face": "each element's outermost atom lies at a depth of 0.0 Å for K, 0.1 Å for O and 0.1 Å for La", "hse06_gap_eV": 5.13, "r2scan_rvv10_gap_without_spin_orbit_coupling_eV": 4.18, "spin_orbit_coupling_included": true, "bare_ionisation_energy_eV": 4.73, "bare_electron_affinity_eV": -0.4}, "film": {"formula": "Ta3AlC2", "space_group": "P6_3/mmc", "lattice_lengths_A": [3.081, 3.081, 19.154], "face": "(0001)", "cells_in_the_ending": 1, "outer_planes_before_relaxing": "Ta, C at 1.3 Å, Ta at 2.6 Å", "on_the_relaxed_bare_face": "each element's outermost atom lies at a depth of 0.0 Å for Ta, 1.2 Å for C and 7.3 Å for Al", "note": "The lattice lengths are the unstrained crystal's, and the bare levels the strained film's.", "bare_work_function_eV": 5.07}, "fit": "10 cells of Ta₃AlC₂(0001) on 3 of KLaO₂(10-14), with [5-4-10] along [3-2-1-1], in 83.4 Å² and 204 atoms; the film is strained by +2.8% and −1.3% in the plane and −0.4% along its normal", "values": {"electron_barrier_eV": 1.27, "hole_barrier_eV": 3.86, "work_of_separation_J_per_m2": 1.25, "shortest_distance_across_A": 2.05, "interface_dipole_eV": 4.2}, "standard_errors": {}, "definitions": {"electron_barrier_eV": "The substrate's conduction edge less the Fermi level.", "hole_barrier_eV": "The Fermi level less the substrate's valence edge.", "work_of_separation_J_per_m2": "The energy to part the interface into two relaxed slabs, with the film still strained.", "shortest_distance_across_A": "The shortest distance between an atom of the substrate and one of the film.", "interface_dipole_eV": "How far joining raises the film's levels against the substrate's, from where a common vacuum level puts them."}, "search": ["the learned potential PET-MAD, with D3's dispersion, relaxed 32 placings of 2 pairs of endings, and has a work of separation of 1.30 J/m² for this one", "KLaO₂ ends, before relaxing and in one cell of its face, in KLaO, O at 0.4 Å, KLaO at 2.8 Å", "Ta₃AlC₂ ends, before relaxing and in one cell of its face, in Ta, C at 1.3 Å, Ta at 2.6 Å"], "other_endings": ["in the same DFT with Ta₃AlC₂ ending in Al, Ta at 2.2 Å, which ranks 0.27 J/m² behind: electron barrier 1.61 eV, hole barrier 3.52 eV, dipole +3.03 eV and work of separation 1.00 J/m², with a bare work function of 4.24 eV for Ta₃AlC₂ and Al–O nearest across (its joined cell's furthest atom, of O, moved 1.37 Å; less sure, for a rearranged joined cell)"], "bonding": "shortest distance across 2.05 Å (Ta–O, the film's atom first); contacts within 1.17 times their covalent radii and 0.7 Å of both atoms' shortest: Ta–O 6.0 per nm² at 2.05–2.26 Å, Ta–La 3.6 per nm² at 3.09–3.81 Å, Ta–K 3.6 per nm² at 3.24–4.07 Å", "structure": {"cell_A": [[3.703, 7.503, 0.0], [-7.407, 7.503, 0.0], [0.0, 0.0, 50.4]], "symbols": "O K La O O K La O O K La O O K La O O K La O O K La O O K La O O K La O O K La O O K La O O K La O O K La O O K La O O K La O O K La O O K La O O K La O O K La O O K La O O K La O O K La O Al Ta C Ta C Ta Al Ta C Ta C Ta Al Ta C Ta C Ta Al Ta C Ta C Ta Al Ta C Ta C Ta Al Ta C Ta C Ta Al Ta C Ta C Ta Al Ta C Ta C Ta Al Ta C Ta C Ta Al Ta C Ta C Ta Al Ta C Ta C Ta Al Ta C Ta C Ta Al Ta C Ta C Ta Al Ta C Ta C Ta Al Ta C Ta C Ta Al Ta C Ta C Ta Al Ta C Ta C Ta Al Ta C Ta C Ta Al Ta C Ta C Ta Al Ta C Ta C Ta", "substrate_atoms": 84, "positions_from_the_learned_potential_A": [[-5.56, 6.31, 7.34], [-3.7, 4.12, 7.24], [-0.0, 7.76, 7.4], [-1.85, 9.43, 7.59], [-3.7, 8.05, 9.74], [-5.55, 5.88, 10.0], [-1.85, 9.67, 9.94], [-0.0, 11.25, 10.18], [-1.85, 9.85, 12.42], [-0.0, 7.7, 12.61], [-3.7, 3.94, 12.61], [-1.85, 13.04, 12.81], [-3.7, 11.68, 15.05], [-1.85, 9.52, 15.25], [-5.55, 5.77, 15.25], [-3.7, 7.37, 15.44], [-5.55, 6.01, 17.69], [-3.7, 3.85, 17.88], [0.0, 7.6, 17.88], [-1.85, 9.19, 18.08], [-3.7, 7.79, 20.35], [-5.55, 5.64, 20.47], [-1.84, 9.42, 20.5], [-0.01, 11.06, 20.89], [-1.79, 9.49, 22.85], [-3.7, 7.48, 23.3], [-3.71, 10.9, 23.33], [-1.98, 12.25, 24.21], [1.85, 6.31, 7.34], [-3.7, 11.62, 7.24], [-3.7, 7.76, 7.4], [-5.56, 9.43, 7.59], [0.0, 0.55, 9.74], [1.85, 5.88, 10.0], [-5.56, 9.67, 9.94], [-3.7, 11.25, 10.18], [-5.55, 9.85, 12.42], [-3.7, 7.7, 12.61], [-3.7, 11.45, 12.61], [1.85, 5.54, 12.81], [0.0, 4.18, 15.05], [-5.55, 9.52, 15.25], [1.85, 5.77, 15.25], [-3.7, 14.87, 15.44], [1.85, 6.01, 17.69], [-3.7, 11.35, 17.88], [-3.7, 7.6, 17.88], [-5.55, 9.19, 18.08], [-0.01, 0.3, 20.35], [1.86, 5.63, 20.51], [-5.56, 9.42, 20.5], [-3.69, 11.02, 20.84], [-5.57, 9.48, 22.85], [-3.75, 14.76, 23.28], [0.07, 3.29, 23.48], [2.12, 5.1, 24.04], [-1.85, 6.31, 7.34], [0.0, 4.12, 7.24], [-0.0, 0.26, 7.4], [-1.85, 1.93, 7.59], [0.0, 8.05, 9.74], [-1.85, 5.88, 10.0], [-1.85, 2.17, 9.94], [-0.0, 3.74, 10.18], [-1.85, 2.35, 12.42], [-0.0, 0.19, 12.61], [-0.0, 3.94, 12.61], [-1.85, 5.54, 12.81], [-3.7, 4.18, 15.05], [-1.85, 2.02, 15.25], [-1.85, 5.77, 15.25], [-0.0, 7.37, 15.44], [-1.85, 6.01, 17.69], [-0.0, 3.85, 17.88], [-0.0, 0.1, 17.88], [1.85, 9.19, 18.08], [0.02, 7.8, 20.35], [-1.84, 5.64, 20.45], [-1.85, 1.95, 20.54], [0.02, 3.56, 20.98], [-1.86, 2.09, 22.87], [0.12, 7.41, 23.25], [-0.07, 10.91, 23.43], [-2.64, 5.48, 25.05], [0.95, 6.54, 43.16], [1.44, 8.28, 40.97], [-0.28, 7.76, 39.74], [0.96, 6.5, 38.44], [1.46, 8.24, 37.13], [-0.26, 7.73, 35.88], [0.99, 6.46, 33.67], [-0.26, 7.72, 31.46], [1.46, 8.23, 30.22], [0.98, 6.49, 28.86], [-0.28, 7.75, 27.58], [1.44, 8.32, 26.43], [0.21, 9.54, 43.16], [-3.0, 3.78, 40.97], [-1.02, 10.77, 39.74], [0.22, 9.5, 38.44], [-2.98, 3.74, 37.13], [-1.0, 10.73, 35.88], [0.25, 9.46, 33.67], [-1.0, 10.72, 31.46], [-2.99, 3.74, 30.23], [0.21, 9.5, 28.93], [-1.01, 10.78, 27.6], [-2.94, 3.84, 26.47], [-1.27, 4.29, 43.16], [-0.78, 6.03, 40.97], [-2.5, 5.51, 39.74], [-1.26, 4.25, 38.44], [-0.76, 5.99, 37.13], [-2.48, 5.47, 35.88], [-1.23, 4.2, 33.67], [-2.48, 5.47, 31.46], [-0.75, 6.0, 30.23], [-1.25, 4.25, 28.97], [-2.49, 5.54, 27.72], [-0.86, 5.97, 26.37], [-2.76, 10.29, 43.16], [-2.26, 12.03, 40.97], [-3.98, 11.52, 39.74], [-2.74, 10.25, 38.44], [-2.24, 11.99, 37.13], [-3.96, 11.48, 35.88], [-2.72, 10.21, 33.67], [-3.96, 11.48, 31.46], [-2.26, 12.0, 30.23], [-2.73, 10.29, 28.9], [-3.99, 11.54, 27.52], [-2.23, 12.03, 26.19], [-4.24, 5.04, 43.16], [-3.74, 6.78, 40.97], [-5.46, 6.26, 39.74], [-4.22, 5.0, 38.44], [-3.72, 6.74, 37.13], [-5.44, 6.22, 35.88], [-4.2, 4.96, 33.67], [-5.44, 6.22, 31.46], [-3.71, 6.74, 30.23], [-4.27, 4.99, 28.92], [-5.46, 6.25, 27.58], [-3.68, 6.75, 26.45], [-2.02, 7.29, 43.16], [-1.52, 9.03, 40.97], [-3.24, 8.51, 39.74], [-2.0, 7.25, 38.44], [-1.5, 8.99, 37.13], [-3.22, 8.48, 35.88], [-1.98, 7.21, 33.67], [-3.22, 8.47, 31.46], [-1.51, 9.01, 30.23], [-1.97, 7.29, 28.94], [-3.22, 8.52, 27.64], [-1.51, 9.07, 26.41], [-3.5, 13.29, 43.16], [-6.71, 7.53, 40.97], [2.68, 7.01, 39.74], [-3.48, 13.26, 38.44], [-6.68, 7.49, 37.13], [2.71, 6.98, 35.88], [-3.46, 13.21, 33.67], [2.71, 6.97, 31.46], [-6.68, 7.47, 30.22], [-3.51, 13.22, 28.83], [2.67, 6.99, 27.56], [-6.69, 7.59, 26.5], [-4.98, 8.04, 43.16], [-4.48, 9.78, 40.97], [-6.2, 9.26, 39.74], [-4.96, 8.0, 38.44], [-4.46, 9.74, 37.13], [-6.18, 9.23, 35.88], [-4.94, 7.96, 33.67], [-6.18, 9.22, 31.46], [-4.46, 9.75, 30.21], [-4.95, 8.0, 28.95], [-6.19, 9.27, 27.69], [-4.47, 9.75, 26.46], [-0.53, 1.29, 43.16], [-0.04, 3.03, 40.97], [-1.76, 2.51, 39.74], [-0.52, 1.25, 38.44], [-0.02, 2.99, 37.13], [-1.74, 2.47, 35.88], [-0.49, 1.2, 33.67], [-1.74, 2.47, 31.46], [-0.0, 2.98, 30.23], [-0.53, 1.24, 28.97], [-1.77, 2.5, 27.67], [-0.05, 3.0, 26.53], [1.69, 3.54, 43.16], [2.18, 5.28, 40.97], [0.46, 4.76, 39.74], [1.7, 3.5, 38.44], [2.2, 5.24, 37.13], [0.48, 4.72, 35.88], [-5.68, 10.96, 33.67], [0.48, 4.72, 31.46], [2.21, 5.25, 30.22], [1.73, 3.55, 28.89], [0.46, 4.79, 27.59], [2.09, 5.23, 26.02]], "relaxed_positions_A": [[-5.56, 6.31, 7.34], [-3.7, 4.12, 7.24], [-0.0, 7.76, 7.4], [-1.85, 9.43, 7.59], [-3.7, 8.05, 9.74], [-5.55, 5.88, 10.0], [-1.85, 9.67, 9.94], [-0.0, 11.25, 10.18], [-1.85, 9.85, 12.42], [0.0, 7.7, 12.61], [-3.7, 3.94, 12.61], [-1.85, 13.04, 12.81], [-3.7, 11.68, 15.05], [-1.85, 9.52, 15.25], [-5.55, 5.77, 15.25], [-3.7, 7.37, 15.44], [-5.55, 6.01, 17.69], [-3.7, 3.85, 17.88], [0.0, 7.6, 17.88], [-1.85, 9.19, 18.08], [-3.68, 7.78, 20.33], [-5.56, 5.63, 20.49], [-1.83, 9.42, 20.53], [-0.02, 11.08, 20.89], [-1.76, 9.49, 22.88], [-3.59, 7.43, 23.26], [-3.74, 10.9, 23.38], [-2.03, 12.26, 24.17], [1.85, 6.31, 7.34], [-3.7, 11.62, 7.24], [-3.7, 7.76, 7.4], [-5.56, 9.43, 7.59], [0.0, 0.55, 9.74], [1.85, 5.88, 10.0], [-5.56, 9.67, 9.94], [-3.7, 11.25, 10.18], [-5.55, 9.85, 12.42], [-3.7, 7.7, 12.61], [-3.7, 11.45, 12.61], [1.85, 5.54, 12.81], [0.0, 4.18, 15.05], [-5.55, 9.52, 15.25], [1.85, 5.77, 15.25], [-3.7, 14.87, 15.44], [1.85, 6.01, 17.69], [-3.7, 11.35, 17.88], [-3.7, 7.6, 17.88], [-5.55, 9.19, 18.08], [-0.01, 0.3, 20.31], [1.88, 5.64, 20.56], [-5.55, 9.41, 20.51], [-3.7, 11.0, 20.84], [-5.6, 9.41, 22.83], [-3.5, 14.63, 23.34], [0.1, 3.27, 23.46], [2.05, 5.11, 24.03], [-1.85, 6.31, 7.34], [0.0, 4.12, 7.24], [-0.0, 0.26, 7.4], [-1.85, 1.93, 7.59], [0.0, 8.05, 9.74], [-1.85, 5.88, 10.0], [-1.85, 2.17, 9.94], [-0.0, 3.74, 10.18], [-1.85, 2.35, 12.42], [0.0, 0.19, 12.61], [0.0, 3.94, 12.61], [-1.85, 5.54, 12.81], [-3.7, 4.18, 15.05], [-1.85, 2.02, 15.25], [-1.85, 5.77, 15.25], [0.0, 7.37, 15.44], [-1.85, 6.01, 17.69], [0.0, 3.85, 17.88], [0.0, 0.1, 17.88], [1.85, 9.19, 18.08], [0.03, 7.81, 20.33], [-1.82, 5.64, 20.47], [-1.84, 1.96, 20.55], [0.04, 3.56, 20.94], [-1.86, 2.13, 22.84], [0.35, 7.37, 23.24], [-0.1, 10.93, 23.42], [-2.67, 5.52, 25.07], [0.9, 6.56, 43.21], [1.4, 8.3, 41.02], [-0.32, 7.78, 39.79], [0.92, 6.52, 38.49], [1.42, 8.26, 37.18], [-0.3, 7.74, 35.93], [0.94, 6.47, 33.72], [-0.3, 7.74, 31.51], [1.41, 8.25, 30.26], [0.93, 6.52, 28.88], [-0.33, 7.78, 27.61], [1.41, 8.35, 26.46], [0.16, 9.56, 43.21], [-3.05, 3.8, 41.02], [-1.06, 10.78, 39.79], [0.18, 9.52, 38.49], [-3.02, 3.76, 37.18], [-1.04, 10.74, 35.93], [0.2, 9.47, 33.72], [-1.04, 10.74, 31.51], [-3.03, 3.76, 30.27], [0.17, 9.52, 28.95], [-1.07, 10.8, 27.62], [-3.01, 3.85, 26.48], [-1.32, 4.31, 43.21], [-0.82, 6.05, 41.02], [-2.54, 5.53, 39.79], [-1.3, 4.27, 38.49], [-0.8, 6.01, 37.18], [-2.52, 5.49, 35.93], [-1.28, 4.22, 33.72], [-2.52, 5.49, 31.51], [-0.79, 6.02, 30.26], [-1.3, 4.27, 29.01], [-2.54, 5.55, 27.73], [-0.9, 5.99, 26.39], [-2.8, 10.31, 43.21], [-2.31, 12.05, 41.02], [-4.03, 11.53, 39.79], [-2.78, 10.27, 38.49], [-2.28, 12.01, 37.18], [-4.0, 11.49, 35.93], [-2.76, 10.23, 33.72], [-4.0, 11.49, 31.51], [-2.3, 12.01, 30.25], [-2.78, 10.28, 28.9], [-4.02, 11.56, 27.54], [-2.26, 12.07, 26.25], [-4.28, 5.06, 43.21], [-3.79, 6.8, 41.02], [-5.51, 6.28, 39.79], [-4.26, 5.02, 38.49], [-3.76, 6.76, 37.18], [-5.49, 6.24, 35.93], [-4.24, 4.97, 33.72], [-5.49, 6.24, 31.51], [-3.76, 6.75, 30.27], [-4.29, 5.01, 28.94], [-5.51, 6.26, 27.61], [-3.76, 6.79, 26.45], [-2.06, 7.31, 43.21], [-1.57, 9.05, 41.02], [-3.28, 8.53, 39.79], [-2.04, 7.27, 38.49], [-1.54, 9.01, 37.18], [-3.26, 8.49, 35.93], [-2.02, 7.22, 33.72], [-3.26, 8.49, 31.51], [-1.55, 9.02, 30.26], [-2.03, 7.3, 28.95], [-3.26, 8.53, 27.64], [-1.55, 9.08, 26.42], [-3.54, 13.31, 43.21], [-6.75, 7.55, 41.02], [2.64, 7.03, 39.79], [-3.52, 13.27, 38.49], [-6.73, 7.51, 37.18], [2.66, 6.99, 35.93], [-3.5, 13.23, 33.72], [2.66, 6.99, 31.51], [-6.73, 7.49, 30.26], [-3.54, 13.26, 28.85], [2.62, 7.01, 27.59], [-6.75, 7.61, 26.52], [-5.02, 8.06, 43.21], [-4.53, 9.8, 41.02], [-6.25, 9.28, 39.79], [-5.01, 8.02, 38.49], [-4.51, 9.76, 37.18], [-6.23, 9.24, 35.93], [-4.98, 7.97, 33.72], [-6.23, 9.24, 31.51], [-4.5, 9.77, 30.26], [-5.0, 8.02, 28.99], [-6.24, 9.29, 27.69], [-4.53, 9.77, 26.48], [-0.58, 1.3, 43.21], [-0.08, 3.05, 41.02], [-1.8, 2.53, 39.79], [-0.56, 1.27, 38.49], [-0.06, 3.01, 37.18], [-1.78, 2.49, 35.93], [-0.54, 1.22, 33.72], [-1.78, 2.49, 31.51], [-0.05, 3.01, 30.27], [-0.56, 1.27, 29.0], [-1.81, 2.53, 27.69], [-0.11, 3.04, 26.53], [1.64, 3.56, 43.21], [2.14, 5.3, 41.02], [0.42, 4.78, 39.79], [1.66, 3.52, 38.49], [2.16, 5.26, 37.18], [0.44, 4.74, 35.93], [-5.72, 10.98, 33.72], [0.44, 4.74, 31.51], [2.16, 5.27, 30.25], [1.67, 3.54, 28.93], [0.42, 4.81, 27.62], [2.06, 5.25, 26.08]], "largest_force_eV_per_A": 0.031}, "notes_on_the_results": {"warnings": ["The slab of KLaO₂ carries a field, by which its levels are put 0.23 eV lower at the interface than in its middle. The values are less sure for that.", "The joined cell has rearranged, moving an atom of O in KLaO₂ by 1.9 Å, and another search could end elsewhere.", "The crystals have begun to react or mix, and the values include that. These atoms have lost at least half of their shortest bonds to their own crystal, and are bonded to the other: 1 O of KLaO₂ (from La to Ta)."]}, "run_times": ["structure search with the learned potential PET-MAD and D3 (204 atoms): 245 s on 16 vCPUs (AMD EPYC).", "r²SCAN+rVV10 potentials and edges of a bulk crystal in our DFT code (4 atoms): 4 s on 16 vCPUs (AMD EPYC).", "HSE06 band edges of a bulk crystal in our DFT code (4 atoms): 6 s on 16 vCPUs (AMD EPYC).", "r²SCAN+rVV10 relaxation of a slab in our DFT code, 2 runs (204 atoms): 4,627 to 5,136 s each on 16 vCPUs (Intel Xeon).", "r²SCAN+rVV10 relaxation of a slab in our DFT code (204 atoms): 2,821 s on 16 vCPUs (Intel Xeon).", "r²SCAN+rVV10 single point of a slab in our DFT code (204 atoms): 1,749 s on 60 vCPUs (AMD EPYC).", "r²SCAN+rVV10 relaxation of a slab in our DFT code, 4 runs (84 to 204 atoms): 95 to 624 s each on 16 vCPUs (Intel Xeon).", "r²SCAN+rVV10 single point of a slab in our DFT code, 3 runs (84 to 120 atoms): 114 to 280 s each on 16 vCPUs (AMD EPYC, Intel Xeon).", "r²SCAN+rVV10 single point of a slab in our DFT code (204 atoms): 480 s on 60 vCPUs (Intel Xeon)."]}